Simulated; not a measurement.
{"series": "Adsorption of ethyl compounds, EtX, on Si(100)-(2×1), with one Cl on each dimer atom", "what_changes": "the head group X", "about": "These values are gathered from the members' own records, and the series may have further members that aren't given here. A pair of members is compared in the methods that have both. The methods disagree on it if two put it in opposite orders, each by more than any stated margin, and it's otherwise too close to tell if one is within that margin. Signs are counted likewise. A percentage is null where the mean size is within the margin. Agreement between methods doesn't show that they're right.", "quantities": [{"quantity": "adsorption energy, in eV", "methods_and_checks": ["Plane-wave PAW DFT, with one adsorbate in a periodic slab's cell. A learned potential proposed the poses, r²SCAN+rVV10 relaxed the best, and the other functionals took its lowest structure, which they relaxed again on metals and left as it was elsewhere, so another form may be lower in them. Each value is for the lowest structure found in which the adsorbate stays whole, counted from the clean slab and the free adsorbate, and is negative for binding. A member that reacted in every start, or in effect in its lowest structure, is missing. Reactions weren't searched for and no barrier was calculated, so a member with no remark on a lower product may be only metastable too. Members can also differ in their cell, as each one's coverage shows, and unlike surfaces in their slab's thickness and in how fully they're ended."], "members": [{"member": "C2H6", "note": "0.8 per nm²; no bond to the surface; its class is unchecked against measurements", "r²SCAN+rVV10": -0.17, "rev-vdW-DF2": -0.15, "RPBE-D3": -0.17, "HSE06-D3": -0.18, "ωB97M-V": -0.19}, {"member": "EtNH2", "note": "0.8 per nm²; N bonded to the surface's Si at 1.95 Å, hydrogen-bonded; its class is unchecked against measurements", "r²SCAN+rVV10": -0.48, "rev-vdW-DF2": -0.46, "RPBE-D3": -0.24, "HSE06-D3": -0.49, "ωB97M-V": -0.58}, {"member": "EtOH", "note": "0.8 per nm²; no bond to the surface; its class is unchecked against measurements", "r²SCAN+rVV10": -0.25, "rev-vdW-DF2": -0.2, "RPBE-D3": -0.21, "HSE06-D3": -0.23, "ωB97M-V": -0.25}, {"member": "EtSH", "note": "0.8 per nm²; no bond to the surface; its class is unchecked against measurements", "r²SCAN+rVV10": -0.27, "rev-vdW-DF2": -0.24, "RPBE-D3": -0.25, "HSE06-D3": -0.29, "ωB97M-V": -0.28}, {"member": "EtCOOH", "note": "0.8 per nm²; no bond to the surface; the search also met a lower product of a reaction, at -0.35 eV in r²SCAN+rVV10; its class is unchecked against measurements", "r²SCAN+rVV10": -0.31, "rev-vdW-DF2": -0.26, "RPBE-D3": -0.25, "HSE06-D3": -0.29, "ωB97M-V": -0.31}, {"member": "EtI", "note": "0.8 per nm²; no bond to the surface; its class is unchecked against measurements", "r²SCAN+rVV10": -0.29, "rev-vdW-DF2": -0.26, "RPBE-D3": -0.27, "HSE06-D3": -0.33, "ωB97M-V": -0.32}], "agreement": {"margin": 0.05, "all methods": {"on_each_member's_sign": {"agree": 6, "disagree": 0}, "on_each_pair's_order": {"agree": 4, "disagree": 0, "too_close_to_tell": 11}}, "rev-vdW-DF2 against r²SCAN+rVV10": {"on_each_member's_sign": {"agree": 6, "disagree": 0}, "on_each_pair's_order": {"agree": 9, "disagree": 0, "too_close_to_tell": 6}, "mean_difference": 0.0333, "mean_absolute_difference_as_percent_of_the_mean_size": 11.3, "mean_absolute_difference_in_changes_between_members_as_percent_of_their_mean_size": 13.7}, "RPBE-D3 against r²SCAN+rVV10": {"on_each_member's_sign": {"agree": 6, "disagree": 0}, "on_each_pair's_order": {"agree": 4, "disagree": 0, "too_close_to_tell": 11}, "mean_difference": 0.0633, "mean_absolute_difference_as_percent_of_the_mean_size": 21.5, "mean_absolute_difference_in_changes_between_members_as_percent_of_their_mean_size": 76.6}, "HSE06-D3 against r²SCAN+rVV10": {"on_each_member's_sign": {"agree": 6, "disagree": 0}, "on_each_pair's_order": {"agree": 9, "disagree": 0, "too_close_to_tell": 6}, "mean_difference": -0.00667, "mean_absolute_difference_as_percent_of_the_mean_size": 6.8, "mean_absolute_difference_in_changes_between_members_as_percent_of_their_mean_size": 24.0}, "ωB97M-V against r²SCAN+rVV10": {"on_each_member's_sign": {"agree": 6, "disagree": 0}, "on_each_pair's_order": {"agree": 10, "disagree": 0, "too_close_to_tell": 5}, "mean_difference": -0.0267, "mean_absolute_difference_as_percent_of_the_mean_size": 9.0, "mean_absolute_difference_in_changes_between_members_as_percent_of_their_mean_size": 34.3}}}]}